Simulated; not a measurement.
{"property": "how strain changes a point defect's energies", "host": "β-Si3N4", "formula": "Si3N4", "defect": "Nb on a site of Si", "symbol": "Nb_Si", "method": "Plane-wave PAW DFT, in a supercell of 168 sites with one k-point away from Γ, Gaussian smearing of 0.01 eV and no symmetry, at 0 K and without vibrations, dispersion or spin–orbit coupling. Each charge starts from its own lowest site, structure and spin, which a search of many sites, rebonded shapes and random moves had found in r²SCAN and HSE06, without strain. HSE06 relaxed the atoms to 0.005 eV/Å without strain, and to 0.01 at each strain of the series. DD-r²SCAN and r²SCAN each moved the atoms again, without strain. Each method has its own lattice and elastic constants, and its cutoff's middle is 510 eV in HSE06, 570 eV in DD-r²SCAN and 570 eV in r²SCAN. DD-r²SCAN is a dielectric-dependent global hybrid on r²SCAN, whose 24.8% of exact exchange is the inverse of r²SCAN's optical permittivity. Each relaxed cell was searched for lower electronic states, with an open shell's net spin held. A strained one starts from the unstrained structure and magnetic order, so another form may come lower under strain. Dipoles come from the stress less the perfect supercell's, averaged over the defect's own symmetry. Charged formation energies have Kumagai and Oba's correction, with r²SCAN's static permittivity and its slope in the strain. Their dipoles take the band edge's own slope, in place of the program's estimated offset.", "known_error": "Against measurements, and as a share of their mean size, HSE06 missed the volumes of 12 dopants in Si, Ge, GaAs and diamond by 20% on average, the pressure shifts of 16 levels in Si, Ge, GaAs and InP by 19%, and the traceless dipoles of 6 defects in Si and diamond by 26%, with every clear sign right. Most of those levels' shifts are largely the band's own. No other host was checked, and so no oxide or nitride.", "definitions": "Strain and stress are positive in tension. The conventional cell's a lies along x and its b in the plane of x and y, and tensors are listed as xx, yy, zz, yz, xz and xy. The elastic dipole is minus the formation energy's slope in the strain, with the atoms' chemical potentials fixed. The relaxation volume is that energy's slope in the pressure, where 1 Å³ is 6.24 meV/GPa. It's the crystal's change of volume at a fixed number of sites. An atom's listed neighbours are only its nearest, and may leave out bonds that are over about a tenth longer. A charged defect's values depend on where its electrons go, and have the Fermi level tied to the valence band's top unless they name the conduction band. Where a strain splits either edge, dipoles and slopes take its mean, while the series takes the highest valence state and the lowest conduction one. Under biaxial strain the crystal is a film on the named plane with a free face, and under uniaxial stress a bar along the named direction with free sides, both by linear elasticity. Slopes are for the printed orientation under each equivalent plane or direction. The series takes at each sign the one that lowers the energy most, as if the defect could turn. Each charge is oriented and turned by itself, so the difference of two charges' printed slopes needn't be a level's. The values hold only for the printed form and its copies under the host's symmetry. Any form on an unlike site or along an unlike bond wasn't strained, though it can lie close in energy and have slopes of the other sign.", "notes": ["By the search it can also take the charge -4 and -2, at which it wasn't strained.", "All the methods share a supercell and k-point that needn't have the host's symmetry. Where an unpaired electron has nearly equal orbitals to choose from, that can pick one or turn the dipole."], "host_crystal": {"space_group": "P6_3/m", "a_b_c_Å": {"HSE06": [7.598, 7.598, 2.903], "DD-r²SCAN": [7.566, 7.566, 2.892], "r²SCAN": [7.605, 7.605, 2.906]}, "volume_per_atom_Å3": {"HSE06": 10.36, "DD-r²SCAN": 10.24, "r²SCAN": 10.4}, "bulk_modulus_GPa": {"HSE06": 257, "DD-r²SCAN": 269, "r²SCAN": 254}, "elastic_constants_in_HSE06_GPa": {"C11": 439, "C12": 199, "C13": 116, "C33": 571, "C44": 109, "C66": 120}, "band_gap_eV": {"HSE06": 5.78, "DD-r²SCAN": 7.01, "r²SCAN": 4.99}, "gap_under_pressure_meV_per_GPa": {"HSE06": 13.8, "DD-r²SCAN": 14.1, "r²SCAN": 14.4}, "dipole_to_add_per_unit_charge_for_the_conduction_band_in_HSE06_eV": [-4.3, -4.3, 21.1, 0.0, 0.0, 0.0]}, "states": [{"charge": 1, "net_spin_μB": 0, "structure_in_HSE06": {"point_group_within_0.1_Å": "m", "in_words": "One Nb has 4 N at 1.90 to 1.91 Å, and lies on a site of Si, which in the perfect crystal has 4 neighbours at a mean 1.73 Å.", "nearest_atoms_Å": ["Nb 0.00 0.00 0.00", "N -0.09 0.95 -1.64", "N -0.09 0.95 1.64", "N 1.43 -1.26 0.00", "N -1.53 -1.15 0.00"]}, "Bader_charges_and_volumes_in_HSE06": "Nb +2.53 e and 10.6 Å³; the perfect host's N -2.39 e and 15.7 Å³; the perfect host's Si +3.19 e and 3.2 Å³", "elastic_dipole_eV": {"HSE06": [12.0, 13.6, 17.8, 0.0, 0.0, -2.6], "DD-r²SCAN": [12.6, 14.3, 18.7, 0.0, 0.0, -2.7], "r²SCAN": [12.2, 13.9, 18.3, 0.0, 0.0, -2.6]}, "relaxation_volume_Å3": {"HSE06": 8.9, "DD-r²SCAN": 9.0, "r²SCAN": 9.3}, "relaxation_volume_with_the_Fermi_level_at_the_conduction_band_Å3": {"HSE06": 11.2, "DD-r²SCAN": 11.2, "r²SCAN": 11.6}, "slopes_of_the_formation_energy": {"meV_per_%_of_biaxial_strain": {"(0 0 1)": {"HSE06": -183, "DD-r²SCAN": -194, "r²SCAN": -188}}, "meV_per_%_of_strain_under_uniaxial_stress": {"[1 0 0]": {"HSE06": -42, "DD-r²SCAN": -44, "r²SCAN": -42}, "[1 1 0]": {"HSE06": -26, "DD-r²SCAN": -29, "r²SCAN": -28}, "[0 1 0]": {"HSE06": -91, "DD-r²SCAN": -95, "r²SCAN": -92}}}}, {"charge": 0, "net_spin_μB": 1, "structure_in_HSE06": {"point_group_within_0.04_Å": "m", "in_words": "One Nb has 4 N at 1.94 to 2.02 Å, and lies 0.24 Å from a site of Si, which in the perfect crystal has 4 neighbours at a mean 1.73 Å. The largest moments, in μB, are 0.70 on Nb.", "nearest_atoms_Å": ["Nb 0.00 0.00 0.00", "N 0.69 0.58 1.71", "N 0.69 0.58 -1.71", "N -0.47 -1.90 0.00", "N -1.85 0.81 0.00"]}, "Bader_charges_and_volumes_in_HSE06": "Nb +2.22 e and 11.6 Å³", "elastic_dipole_eV": {"HSE06": [10.9, 17.4, 22.6, 0.0, 0.0, 2.3], "DD-r²SCAN": [11.7, 18.3, 23.9, 0.0, 0.0, 2.3], "r²SCAN": [11.1, 17.7, 22.9, 0.0, 0.0, 2.3]}, "relaxation_volume_Å3": {"HSE06": 10.5, "DD-r²SCAN": 10.6, "r²SCAN": 10.8}, "slopes_of_the_formation_energy": {"meV_per_%_of_biaxial_strain": {"(0 0 1)": {"HSE06": -190, "DD-r²SCAN": -204, "r²SCAN": -197}}, "meV_per_%_of_strain_under_uniaxial_stress": {"[1 0 0]": {"HSE06": -9, "DD-r²SCAN": -12, "r²SCAN": -10}, "[1 1 0]": {"HSE06": -106, "DD-r²SCAN": -111, "r²SCAN": -109}, "[0 1 0]": {"HSE06": -49, "DD-r²SCAN": -53, "r²SCAN": -52}}}}, {"charge": -1, "net_spin_μB": 2, "structure_in_HSE06": {"point_group_within_0.04_Å": "m", "in_words": "One Nb has 4 N at 1.96 to 2.12 Å and 1 Si at 2.83 Å, and lies 0.36 Å from a site of Si, which in the perfect crystal has 4 neighbours at a mean 1.73 Å. The host's other largest moves are N by 0.35 Å, N by 0.34 Å and N by 0.34 Å. The largest moments, in μB, are 1.35 on Nb.", "nearest_atoms_Å": ["Nb 0.00 0.00 0.00", "N -0.57 -1.88 0.00", "N 0.59 0.82 1.74", "N 0.59 0.83 -1.74", "N -1.92 0.91 0.00", "Si 0.88 -2.69 0.00"]}, "Bader_charges_and_volumes_in_HSE06": "Nb +1.89 e and 12.7 Å³", "elastic_dipole_eV": {"HSE06": [12.9, 20.2, 24.2, 0.0, 0.0, 5.7], "DD-r²SCAN": [13.9, 21.5, 25.9, 0.0, 0.0, 5.9], "r²SCAN": [13.4, 20.4, 24.4, 0.0, 0.0, 5.7]}, "relaxation_volume_Å3": {"HSE06": 11.8, "DD-r²SCAN": 12.1, "r²SCAN": 12.1}, "relaxation_volume_with_the_Fermi_level_at_the_conduction_band_Å3": {"HSE06": 9.6, "DD-r²SCAN": 9.8, "r²SCAN": 9.8}, "slopes_of_the_formation_energy": {"meV_per_%_of_biaxial_strain": {"(0 0 1)": {"HSE06": -232, "DD-r²SCAN": -250, "r²SCAN": -242}}, "meV_per_%_of_strain_under_uniaxial_stress": {"[1 0 0]": {"HSE06": -15, "DD-r²SCAN": -18, "r²SCAN": -20}, "[1 1 0]": {"HSE06": -163, "DD-r²SCAN": -172, "r²SCAN": -165}, "[0 1 0]": {"HSE06": -23, "DD-r²SCAN": -26, "r²SCAN": -25}}}}], "levels": [{"transition": "(+1/0)", "above_the_valence_band_eV": {"HSE06": 2.56, "DD-r²SCAN": 3.04, "r²SCAN": 2.05}, "growth_of_its_distance_from_the_valence_band_meV_per_GPa": {"HSE06": 9, "DD-r²SCAN": 10, "r²SCAN": 9}, "growth_of_its_distance_from_the_conduction_band_meV_per_GPa": {"HSE06": 4, "DD-r²SCAN": 4, "r²SCAN": 5}}, {"transition": "(0/-1)", "above_the_valence_band_eV": {"HSE06": 3.92, "DD-r²SCAN": 4.44, "r²SCAN": 3.34}, "growth_of_its_distance_from_the_valence_band_meV_per_GPa": {"HSE06": 9, "DD-r²SCAN": 9, "r²SCAN": 9}, "growth_of_its_distance_from_the_conduction_band_meV_per_GPa": {"HSE06": 5, "DD-r²SCAN": 5, "r²SCAN": 6}}], "agreement_of_the_methods": "Each of the defect's volumes and slopes has 3 methods. Of the 21 that aren't close to zero, they agree on every sign, and their range is a median 6% of the largest size. They agree on the order of the charges' volumes.", "series_in_HSE06": {"hydrostatic_pressure": {"volume_change_%": [-1.5, 0.0, 1.5], "pressure_GPa": [3.96, 0.0, -3.74], "band_gap_eV": [5.837, 5.784, 5.731], "charge_+1": {"change_in_formation_energy_meV": [216, 0, -212], "the_same_at_the_conduction_band_meV": [270, 0, -265], "mean_distance_from_Nb_to_its_4_nearest_N_Å": [1.9, 1.905, 1.911]}, "charge_0": {"change_in_formation_energy_meV": [252, 0, -250], "mean_distance_from_Nb_to_its_4_nearest_N_Å": [1.956, 1.962, 1.968]}, "charge_-1": {"change_in_formation_energy_meV": [284, 0, -284], "mean_distance_from_Nb_to_its_4_nearest_N_Å": [2.023, 2.031, 2.039]}, "(+1/0)_above_the_valence_band_eV": [2.598, 2.562, 2.525], "(0/-1)_above_the_valence_band_eV": [3.948, 3.916, 3.882]}, "biaxial_strain_on_(0 0 1)": {"strain_%": [-2.0, -1.0, 0.0, 1.0, 2.0], "stress_GPa": [-12.24, -6.02, 0.0, 5.8, 11.34], "volume_change_per_unit_strain": 1.59, "band_gap_eV": [5.433, 5.61, 5.784, 5.918, 5.763], "rise_of_the_valence_top_beyond_its_mean_slope_meV": [2, 1, 0, 1, 4], "charge_+1": {"change_in_formation_energy_meV": [337, 176, 0, -188, -386], "the_same_at_the_conduction_band_meV": [-14, 2, 0, -54, -407], "mean_distance_from_Nb_to_its_4_nearest_N_Å": [1.896, 1.9, 1.905, 1.911, 1.916]}, "charge_0": {"change_in_formation_energy_meV": [361, 186, 0, -196, -403], "mean_distance_from_Nb_to_its_4_nearest_N_Å": [1.95, 1.956, 1.962, 1.968, 1.974]}, "charge_-1": {"change_in_formation_energy_meV": [437, 226, 0, -239, -494], "mean_distance_from_Nb_to_its_4_nearest_N_Å": [2.014, 2.022, 2.031, 2.04, 2.049]}, "(+1/0)_above_the_valence_band_eV": [2.587, 2.572, 2.562, 2.555, 2.546], "(0/-1)_above_the_valence_band_eV": [3.992, 3.956, 3.916, 3.872, 3.825]}, "uniaxial_stress_along_[1 0 0]_unless_another_is_named": {"strain_%": [-1.0, 0.0, 1.0], "stress_GPa": [-3.38, 0.0, 3.43], "volume_change_per_unit_strain": 0.46, "band_gap_eV": [5.732, 5.784, 5.831], "charge_+1": {"direction": ["[1 1 0]", null, "[0 1 0]"], "change_in_formation_energy_meV": [21, 0, -94], "the_same_at_the_conduction_band_meV": [-31, 0, -47], "mean_distance_from_Nb_to_its_4_nearest_N_Å": [1.905, 1.905, 1.908]}, "charge_0": {"direction": ["[1 0 0]", null, "[1 1 0]"], "change_in_formation_energy_meV": [4, 0, -109], "mean_distance_from_Nb_to_its_4_nearest_N_Å": [1.961, 1.962, 1.966]}, "charge_-1": {"direction": ["[1 0 0]", null, "[1 1 0]"], "change_in_formation_energy_meV": [12, 0, -165], "mean_distance_from_Nb_to_its_4_nearest_N_Å": [2.029, 2.031, 2.035]}, "(+1/0)_above_the_valence_band_eV": [2.546, 2.562, 2.548], "(0/-1)_above_the_valence_band_eV": [3.924, 3.916, 3.86]}}, "run_times": ["HSE06 relaxation and search for lower states of the perfect supercell, in the DFT code (168 atoms): 25 s on one H200.", "HSE06 relaxation and search for lower states, in the DFT code, 3 runs (168 atoms): 932 to 1,575 s each on 8 vCPUs (Intel Xeon).", "HSE06 relaxations and searches for lower states under strain of the perfect supercell, in the DFT code, 4 runs (168 atoms): 36 to 72 s each on one H200.", "HSE06 relaxations and searches for lower states under strain of the perfect supercell, in the DFT code (168 atoms): 38 s on one H100.", "HSE06 relaxations and searches for lower states under strain, in the DFT code, 3 runs (168 atoms): 8,696 to 13,942 s each on 8 vCPUs (Intel Xeon).", "DD-r²SCAN relaxation and search for lower states of the perfect supercell, in the DFT code (168 atoms): 33 s on one H100.", "DD-r²SCAN relaxation and search for lower states, in the DFT code, 3 runs (168 atoms): 36 to 50 s each on one H100.", "r²SCAN relaxation and search for lower states of the perfect supercell, in the DFT code (168 atoms): 95 s on 8 vCPUs (AMD EPYC).", "r²SCAN relaxation and search for lower states, in the DFT code, 3 runs (168 atoms): 138 to 304 s each on 8 vCPUs (Intel Xeon)."]}